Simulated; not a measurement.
{"formula": "TaNi6Sn", "space_group": "P4/mmm", "property": "plasma frequency and Fermi velocity", "method": {"name": "r²SCAN", "program": "The DFT code and BoltzTraP2 26.3.1", "known_error": "In our tests on 28 metals, its plasma frequencies missed the measured ones by 13% in the median and were mostly too high, most of all in the magnets Fe and FeSn, at 1.7 and 2.6 times the measured."}, "notes": ["BoltzTraP2 interpolated the bands from 195 irreducible k-points. The sums over the Fermi surface are at 300 K, without spin–orbit coupling. The plasma frequency is Drude's, unscreened. All electrons are taken to have one mean free path λ, which isn't calculated. Correlations that make electrons heavier are left out."], "structure": {"cell": {"a": 3.665, "c": 7.315}, "sites": [["Ta", "1a", 0, 0, 0], ["Ni", "1c", 0.5, 0.5, 0], ["Ni", "1d", 0.5, 0.5, 0.5], ["Ni", "4i", 0, 0.5, 0.2411], ["Sn", "1b", 0, 0, 0.5]], "relaxed_in": "r²SCAN", "starting_structure": "a guess, made by putting other elements into another crystal's structure, and relaxing or resizing it with learned potentials"}, "values": {"plasma_frequency_eV": 2.49, "rms_fermi_velocity_1e5_m_per_s": 2.39, "resistivity_times_mean_free_path_1e-16_ohm_m2": 21.2, "lowest_plasma_frequency_eV": 2.26, "highest_plasma_frequency_eV": 2.6, "resistivity_times_mean_free_path_along_best_axis_1e-16_ohm_m2": 19.7, "resistivity_times_mean_free_path_along_worst_axis_1e-16_ohm_m2": 25.0}, "ground_state": {"method": "r²SCAN", "program": "dft", "energy_above_hull_meV_per_atom": 6, "magnetic_order": "none"}, "notes_on_the_results": {"notes": ["The plasma frequency is 2.60 eV in the ab plane and 2.26 along c, with a root mean square of 2.49. On their own k-mesh, these sums have 0.51 states per eV and atom at the Fermi level.", "The resistivity times λ is 19.7 × 10⁻¹⁶ Ω m² in the ab plane and 25.0 along c, with a harmonic mean of 21.2."]}, "run_times": {"this_property": ["r²SCAN single point with band energies, 2 runs (8 atoms, 432 k-points): 15 s (bands at 90 k-points) and 22 s (bands at 195 k-points) on 4 vCPUs (AMD EPYC).", "r²SCAN single point with band energies (8 atoms, 432 k-points, bands at 320 k-points): 12 s on 16 vCPUs (AMD EPYC).", "BoltzTraP2, band interpolation and Boltzmann transport, 2 runs (8 atoms, 5 bands): 3 s (90 irreducible k-points) and 5 s (195 irreducible k-points) on 4 vCPUs (Intel Xeon).", "Together these used 6.2 vCPU-minutes."]}}